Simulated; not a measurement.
{"formula": "Mg6RhGa2", "space_group": "P-62m", "property": "orbital make-up of the electronic states", "method": {"name": "r²SCAN, with Löwdin's projections of the states", "program": "our DFT code", "known_error": "In our tests on 61 crystals, our DFT code and VASP agreed within 0.05 eV on a centre and 1 point on a share nine times in ten, but another choice of orbitals often changes a share by 10 to 60% of itself, and typically moves a centre by 0.1 eV, or by 0.3 for an early metal's d and 0.7 for a metal's p."}, "notes": ["Our DFT code projects the states on free atoms' orbitals, made orthogonal by Löwdin's method, and our own script averages over energy, so counts and shares are approximate.", "A shell's centre is the mean energy of the middle 80% of its filled states, over all its element's atoms, and its marks are the means around their 10% and 90% points. Its count includes its share of the bonds, so a formally empty shell has one too.", "Energies are from the Fermi level, and states are counted down to −12 eV, or −17 for Ga 4s and Ga 4p. A shell may have gaps between its marks, so its centre is a mean and needn't be a level. Weight in a distant band can pull a mark far out, and the centre too.", "Densities of states are of both spins, and are converged to about 5%, except beside narrow peaks and in dips. Those at the Fermi level are averaged over about 0.1 eV, so beside a steep edge they take in its tail."], "caution": "Some of these results are doubtful; see the notes after them.", "values": {"filled_shells": {"Rh 4d": {"electrons_per_atom": 9.0, "centre_eV": -2.13, "lower_mark_eV": -3.2, "upper_mark_eV": -1.2}, "Ga 4s": {"electrons_per_atom": 1.7, "centre_eV": -6.03, "lower_mark_eV": -8.4, "upper_mark_eV": -1.9}, "Ga 4p": {"electrons_per_atom": 3.3, "centre_eV": -2.54, "lower_mark_eV": -5.7, "upper_mark_eV": -0.5}}, "states_at_the_fermi_level_per_eV_per_atom": 0.26, "mean_states_per_eV_per_atom_in_ranges_from_the_fermi_level": {"−1.5 to 0 eV": 0.47, "−0.3 to 0 eV": 0.31, "0 to 0.3 eV": 0.27, "0 to 1.5 eV": 0.31}, "shares_at_the_fermi_level_percent": {"Ga 4p": 42, "Rh 4d": 9, "Ga 4s": 4, "the rest": 46}, "states_at_the_fermi_level_per_eV_per_atom_of_its_element": {"Rh 4d": 0.21, "Ga 4s": 0.044, "Ga 4p": 0.48}}, "structure": {"cell": {"a": 7.824, "c": 3.182}, "sites": [["Mg", "3f", 0.3707, 0, 0], ["Mg", "3g", 0.7311, 0, 0.5], ["Rh", "1a", 0, 0, 0], ["Ga", "2d", "1/3", "2/3", 0.5]], "relaxed_in": "r²SCAN", "starting_structure": "a guess, made by putting other elements into a known structure and scaling its cell"}, "ground_state": {"method": "r²SCAN", "program": "our DFT code", "energy_above_hull_meV_per_atom": 34, "magnetic_order": "none"}, "notes_on_the_results": {"notes": ["Within 1.5 eV of the Fermi level the density of states, per eV and atom and averaged over about 0.1 eV, is highest (0.88) at −1.30 eV. Within 1.5 eV of the Fermi level it is lowest (0.26) at the Fermi level.", "The rest of the states lies in shells that aren't named, such as most elements' outer s, or in no orbital, as between the atoms. At the Fermi level it is so large that the named shells are a poor description. Most metals' empty p shells aren't projected on, so their neighbours' counts and shares take in part of that weight."]}, "run_times": {"this_property": ["Our DFT code, r²SCAN single point with density of states (9 atoms, 396 k-points, 2,100-point k-mesh for the density of states): 23 s on 16 vCPUs (AMD EPYC)."]}}